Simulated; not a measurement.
{"series": "added HX (2.5 per nm²), on bare amorphous HfO₂", "what_changes": "the halogen X", "about": "These values are gathered from the members' own records, and the series may have further members that aren't given here. A pair of members is compared in the methods that have both. The methods disagree on it if two put it in opposite orders, each by more than any stated margin, and it's otherwise too close to tell if one is within that margin. Signs are counted likewise. A percentage is null where the mean size is within the margin. Agreement between methods doesn't show that they're right.", "quantities": [{"quantity": "the mean energy of HX(g) → HX(surface, split or whole), in eV", "methods_and_checks": ["r²SCAN+rVV10, on the lowest structures that a search on learned potentials and DFT's relaxations found. A mean or a change counts from the starting surface. RPBE, rev-vdW-DF2 and HSE06 are single points on the r²SCAN+rVV10 structures and lattice, and of those only rev-vdW-DF2 has dispersion. The cell keeps the untreated lattice, so a modified layer can be strained. Energies have no zero-point, thermal or spin–orbit terms, and none is a barrier. These values haven't been checked against measurements."], "members": [{"member": "F", "note": "Back bonds broken in the cell: 4. Added atoms that lie beneath a neighbour, other than H on N, O or a halogen: 0. Atoms other than H, N, O, S and halogens that lie over 1.2 Å from the starting places that they best match: 1 Hf (up to 1.5 Å). Still whole: 0 of the 3 HF. New bonds among the surface's own atoms: 3 Hf–O. A structure with no broken back bond, and no added atom beneath a neighbour, is within 0.01 eV for each added atom, which is too near to rank.", "r²SCAN+rVV10": -2.22, "RPBE": -1.58, "rev-vdW-DF2": -1.97, "HSE06": -1.97}, {"member": "Cl", "note": "Back bonds broken in the cell: 1. Added atoms that lie beneath a neighbour, other than H on N, O or a halogen: 0. Still whole: 0 of the 3 HCl. New bonds among the surface's own atoms: 3 Hf–O. A structure with no broken back bond, and no added atom beneath a neighbour, is within 0.01 eV for each added atom, which is too near to rank.", "r²SCAN+rVV10": -2.1, "RPBE": -1.15, "rev-vdW-DF2": -1.81, "HSE06": -1.76}, {"member": "Br", "note": "Back bonds broken in the cell: 1. Added atoms that lie beneath a neighbour, other than H on N, O or a halogen: 0. Still whole: 0 of the 3 HBr. New bonds among the surface's own atoms: 3 Hf–O. A structure with no broken back bond, and no added atom beneath a neighbour, is within 0.01 eV for each added atom, which is too near to rank.", "r²SCAN+rVV10": -2.17, "RPBE": -1.17, "rev-vdW-DF2": -1.85, "HSE06": -1.81}], "agreement": {"margin": 0.03, "all methods": {"on_each_member's_sign": {"agree": 3, "disagree": 0}, "on_each_pair's_order": {"agree": 2, "disagree": 0, "too_close_to_tell": 1}}, "RPBE against r²SCAN+rVV10": {"on_each_member's_sign": {"agree": 3, "disagree": 0}, "on_each_pair's_order": {"agree": 2, "disagree": 0, "too_close_to_tell": 1}, "mean_difference": 0.863, "mean_absolute_difference_as_percent_of_the_mean_size": 39.9, "mean_absolute_difference_in_changes_between_members_as_percent_of_their_mean_size": 300.0}, "rev-vdW-DF2 against r²SCAN+rVV10": {"on_each_member's_sign": {"agree": 3, "disagree": 0}, "on_each_pair's_order": {"agree": 3, "disagree": 0}, "mean_difference": 0.287, "mean_absolute_difference_as_percent_of_the_mean_size": 13.3, "mean_absolute_difference_in_changes_between_members_as_percent_of_their_mean_size": 58.3}, "HSE06 against r²SCAN+rVV10": {"on_each_member's_sign": {"agree": 3, "disagree": 0}, "on_each_pair's_order": {"agree": 3, "disagree": 0}, "mean_difference": 0.317, "mean_absolute_difference_as_percent_of_the_mean_size": 14.6, "mean_absolute_difference_in_changes_between_members_as_percent_of_their_mean_size": 91.7}}}, {"quantity": "the rise of the vacuum level over the slab's inside, in eV", "methods_and_checks": ["r²SCAN+rVV10, on the lowest structures that a search on learned potentials and DFT's relaxations found. A mean or a change counts from the starting surface. RPBE, rev-vdW-DF2 and HSE06 are single points on the r²SCAN+rVV10 structures and lattice, and of those only rev-vdW-DF2 has dispersion. The cell keeps the untreated lattice, so a modified layer can be strained. Energies have no zero-point, thermal or spin–orbit terms, and none is a barrier. These values haven't been checked against measurements. A rebuilt layer's shift of levels depends on the structure that its search ended in, which all the methods share. In 76 such layers a second search moved it by a mean 22% (0.24 eV) in r²SCAN+rVV10, and by up to 2 eV, with a change of sign. It moved 78 plain overlayers' shifts by a mean 4%, and seven of those by 0.05 to 0.5 eV."], "members": [{"member": "F", "r²SCAN+rVV10": -0.67, "RPBE": -0.61, "rev-vdW-DF2": -0.65, "HSE06": -0.69}, {"member": "Cl", "r²SCAN+rVV10": -0.04, "RPBE": 0.02, "rev-vdW-DF2": -0.05, "HSE06": -0.05}, {"member": "Br", "r²SCAN+rVV10": 0.07, "RPBE": 0.11, "rev-vdW-DF2": 0.03, "HSE06": 0.06}], "agreement": {"margin": 0.03, "all methods": {"on_each_member's_sign": {"agree": 1, "disagree": 0, "too_close_to_tell": 2}, "on_each_pair's_order": {"agree": 3, "disagree": 0}}, "RPBE against r²SCAN+rVV10": {"on_each_member's_sign": {"agree": 2, "disagree": 0, "too_close_to_tell": 1}, "on_each_pair's_order": {"agree": 3, "disagree": 0}, "mean_difference": 0.0533, "mean_absolute_difference_as_percent_of_the_mean_size": 20.5, "mean_absolute_difference_in_changes_between_members_as_percent_of_their_mean_size": 2.7}, "rev-vdW-DF2 against r²SCAN+rVV10": {"on_each_member's_sign": {"agree": 2, "disagree": 0, "too_close_to_tell": 1}, "on_each_pair's_order": {"agree": 3, "disagree": 0}, "mean_difference": -0.01, "mean_absolute_difference_as_percent_of_the_mean_size": 9.0, "mean_absolute_difference_in_changes_between_members_as_percent_of_their_mean_size": 8.1}, "HSE06 against r²SCAN+rVV10": {"on_each_member's_sign": {"agree": 3, "disagree": 0}, "on_each_pair's_order": {"agree": 3, "disagree": 0}, "mean_difference": -0.0133, "mean_absolute_difference_as_percent_of_the_mean_size": 5.1, "mean_absolute_difference_in_changes_between_members_as_percent_of_their_mean_size": 1.4}}}, {"quantity": "the energy to take off H₂O(g), in eV", "methods_and_checks": ["r²SCAN+rVV10. Each value is one local removal from the lowest structure that a search found, with ligands from within 5 Å. What stays behind was only relaxed, so a value is an upper bound, and can jump by several eV between members with the atom that was within reach and how well its hole heals. All the methods share those structures, so their agreement doesn't make such a jump a trend in etching. None has been checked against a measurement. RPBE, rev-vdW-DF2 and HSE06 are single points on the r²SCAN+rVV10 structures and lattice, and of those only rev-vdW-DF2 has dispersion. The cell keeps the untreated lattice, so a modified layer can be strained. Energies have no zero-point, thermal or spin–orbit terms, and none is a barrier."], "members": [{"member": "F", "note": "Bonds cut: 2 Hf–O and 1 O–H. It had 1 of its 2 ligands, and took 1 from other atoms.", "r²SCAN+rVV10": 2.36, "RPBE": 1.51, "rev-vdW-DF2": 2.07, "HSE06": 2.05}, {"member": "Cl", "note": "Bonds cut: 2 Hf–O and 1 O–H. It had 1 of its 2 ligands, and took 1 from other atoms.", "r²SCAN+rVV10": 1.5, "RPBE": 0.67, "rev-vdW-DF2": 1.29, "HSE06": 1.17}, {"member": "Br", "note": "Bonds cut: 2 Hf–O and 1 O–H. It had 1 of its 2 ligands, and took 1 from other atoms.", "r²SCAN+rVV10": 1.59, "RPBE": 0.73, "rev-vdW-DF2": 1.37, "HSE06": 1.25}], "agreement": {"margin": 0.03, "all methods": {"on_each_member's_sign": {"agree": 3, "disagree": 0}, "on_each_pair's_order": {"agree": 3, "disagree": 0}}, "RPBE against r²SCAN+rVV10": {"on_each_member's_sign": {"agree": 3, "disagree": 0}, "on_each_pair's_order": {"agree": 3, "disagree": 0}, "mean_difference": -0.847, "mean_absolute_difference_as_percent_of_the_mean_size": 46.6, "mean_absolute_difference_in_changes_between_members_as_percent_of_their_mean_size": 3.5}, "rev-vdW-DF2 against r²SCAN+rVV10": {"on_each_member's_sign": {"agree": 3, "disagree": 0}, "on_each_pair's_order": {"agree": 3, "disagree": 0}, "mean_difference": -0.24, "mean_absolute_difference_as_percent_of_the_mean_size": 13.2, "mean_absolute_difference_in_changes_between_members_as_percent_of_their_mean_size": 9.3}, "HSE06 against r²SCAN+rVV10": {"on_each_member's_sign": {"agree": 3, "disagree": 0}, "on_each_pair's_order": {"agree": 3, "disagree": 0}, "mean_difference": -0.327, "mean_absolute_difference_as_percent_of_the_mean_size": 18.0, "mean_absolute_difference_in_changes_between_members_as_percent_of_their_mean_size": 3.5}}}]}